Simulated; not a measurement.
{"formula": "SrNi4Al8", "space_group": "I4/mmm", "property": "plasma frequency and Fermi velocity", "method": {"name": "r²SCAN", "program": "The DFT code and BoltzTraP2 26.3.1", "known_error": "In our tests on 28 metals, its plasma frequencies missed the measured ones by 13% in the median and were mostly too high, most of all in the magnets Fe and FeSn, at 1.7 and 2.6 times the measured."}, "notes": ["BoltzTraP2 interpolated the bands from 120 irreducible k-points. The sums over the Fermi surface are at 300 K, without spin–orbit coupling. The plasma frequency is Drude's, unscreened. All electrons are taken to have one mean free path λ, which isn't calculated. Correlations that make electrons heavier are left out."], "structure": {"cell": {"a": 8.659, "c": 5.074}, "sites": [["Sr", "2a", 0, 0, 0], ["Ni", "8f", 0.25, 0.25, 0.25], ["Al", "8i", 0.3459, 0, 0], ["Al", "8j", 0.2734, 0.5, 0]], "relaxed_in": "r²SCAN", "starting_structure": "a guess, made by putting other elements into a known structure and scaling its cell"}, "values": {"plasma_frequency_eV": 3.92, "rms_fermi_velocity_1e5_m_per_s": 5.43, "resistivity_times_mean_free_path_1e-16_ohm_m2": 19.7, "lowest_plasma_frequency_eV": 3.37, "highest_plasma_frequency_eV": 4.16, "resistivity_times_mean_free_path_along_best_axis_1e-16_ohm_m2": 18.0, "resistivity_times_mean_free_path_along_worst_axis_1e-16_ohm_m2": 24.2}, "ground_state": {"method": "r²SCAN", "program": "dft", "energy_above_hull_meV_per_atom": 70, "magnetic_order": "none"}, "notes_on_the_results": {"notes": ["The plasma frequency is 4.16 eV in the ab plane and 3.37 along c, with a root mean square of 3.92. On their own k-mesh, these sums have 0.29 states per eV and atom at the Fermi level.", "The resistivity times λ is 18.0 × 10⁻¹⁶ Ω m² in the ab plane and 24.2 along c, with a harmonic mean of 19.7."]}, "run_times": {"this_property": ["r²SCAN single point with band energies (13 atoms, 256 k-points, bands at 51 k-points): 17 s on 4 vCPUs (AMD EPYC).", "r²SCAN single point with band energies, 2 runs (13 atoms, 256 k-points): 8 s (bands at 120 k-points) and 11 s (bands at 320 k-points) on 16 vCPUs (AMD EPYC).", "BoltzTraP2, band interpolation and Boltzmann transport, 2 runs (13 atoms, 7 bands): 7 s (51 irreducible k-points) and 10 s (120 irreducible k-points) on 4 vCPUs (AMD EPYC).", "Together these used 7.3 vCPU-minutes."]}}